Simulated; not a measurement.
{"property": "segregation of a dopant, solute or vacancy to a planar fault", "host": "SiC", "host_structure": "4H", "fault": "single Shockley stacking fault (3,1) on (0 0 0 1)", "guest": "N on a site of Si, at a charge of +1", "series": ["Guests on sites of Si at the single Shockley stacking fault (3,1) on (0 0 0 1) in 4H-SiC"], "definition": "A segregation energy is that of the cell with the guest at a site, less that with it at the reference, 13.5 Å from the fault's middle. A negative one means that the fault binds the guest. The fault's numbers are Zhdanov's, counted towards the Si face. The cell has a uniform background of opposite charge, and no free carriers. The record is for this charge alone, which needn't be the stable one. The fault is polar: in r²SCAN an electron's potential energy steps by −0.009 eV across it, as the height rises towards the cation face. So a positive guest lies 0.009 eV higher anywhere above the fault, until free carriers screen the step. Its energies are shifted to count from the crystal on the other side, with the repeated cell's own field taken out. Every method takes r²SCAN's step, so they agree more than they otherwise would. The perfect crystal has two unlike sites, and the reference is the lower, which is cubic. Far from the fault the hexagonal one lies 0.063 eV higher in r²SCAN, and that much of such a site's energy isn't the fault's doing.", "method": "r²SCAN in VASP 6.6.1, with plane waves and PAW, in a fixed periodic cell of 288 sites, in which the faults lie 30 Å apart and the guest 10.7 Å from its images. The learned potential PET-MAD, which knows no charge, relaxed 24 starts, with the guest or its neighbours pushed off each site. r²SCAN relaxed every atom, from each ideal site, shaken and without symmetry. It took the PAW files C, Si and N, and our own optimiser moved the atoms. Any Bader charges are critic2's, on VASP's grid, and any moments are within the PAW spheres. The plane waves had a cutoff of 500 eV, with Gaussian smearing of 0.01 eV, and energies are taken to zero width. The k-mesh was 2×2×1, shifted off Γ. Each final structure was run with and without spin, unless it had closed shells and a gap of over 0.4 eV, and the lower state kept. HSE06 and PBEsol repeated the main sites as single points on r²SCAN's structures, at 500 and 500 eV. The structures were scaled by 1.001 for PBEsol, which brings the pure host to that functional's own volume. HSE06 began from r²SCAN's spin, at the one k-point (¼, ¼, ¼) and with a coarser grid for the orbitals, and its energies add r²SCAN's change from those to its own mesh and grid. There is no spin–orbit coupling, and no vibration or temperature. Neighbours are listed out to 2.30 Å, or to 1.22 times the nearest one's distance if that is more. The clean fault's and the perfect crystal's values are from smaller cells, with their own meshes and cutoffs. VASP's warning BRMIX is harmless where it comes from starting a charged cell with neutral atoms' densities.", "known_errors": "No segregation energy has been checked against a measurement. Wider or longer cells moved ten guests' energies by 0.003 eV (3%) on average, and at most by 0.019. A search with about three times the starts, and harder shakes, changed one of 32 cases drawn at random by over 0.01 eV: an interstitial H, by 0.08. None of those guests had a lone pair. Any checks and tests that are quoted were made in another program, our DFT code, on like cells. On 33 cases in semiconductors, the two programs' segregation energies differed on average by 0.005 eV (2%) in r²SCAN and 0.004 (2%) in HSE06, and at most by 0.04 of 1.5 eV.", "segregation_energy_on_the_site_nearest_the_fault's_middle_eV": {"r2SCAN": 0.065, "HSE06": 0.074, "PBEsol": 0.074}, "agreement": "The methods agree on the sign. They span 0.009, or 13% of their mean size.", "lowest_site_near_the_fault": {"height_ang": -3.47, "segregation_energy_eV": {"r2SCAN": -0.012, "HSE06": -0.013, "PBEsol": -0.014}}, "sites": [{"height_ang": -0.95, "segregation_energy_eV": {"r2SCAN": 0.065, "HSE06": 0.074, "PBEsol": 0.074}, "r2SCAN": {"without_the_guest": {"stacking": "cubic", "neighbours_ang": "3 C at 1.883, 1 C at 1.888"}, "neighbours_ang": "2 C at 1.685, 2 C at 1.690", "move_off_the_site_ang": 0.0, "bader_charge_e": -0.6, "gap_on_a_mesh_that_misses_the_band_edges_eV": 1.84}}, {"height_ang": 1.57, "segregation_energy_eV": {"r2SCAN": 0.138, "HSE06": 0.148, "PBEsol": 0.146}, "r2SCAN": {"without_the_guest": {"stacking": "hexagonal", "neighbours_ang": "3 C at 1.884, 1 C at 1.893"}, "neighbours_ang": "3 C at 1.683, 1 C at 1.714", "move_off_the_site_ang": 0.01, "bader_charge_e": -0.6, "gap_on_a_mesh_that_misses_the_band_edges_eV": 1.82}}, {"height_ang": -3.47, "segregation_energy_eV": {"r2SCAN": -0.012, "HSE06": -0.013, "PBEsol": -0.014}, "r2SCAN": {"without_the_guest": {"stacking": "cubic", "neighbours_ang": "3 C at 1.882, 1 C at 1.888"}, "neighbours_ang": "4 C at 1.679", "move_off_the_site_ang": 0.0, "bader_charge_e": -0.6, "gap_on_a_mesh_that_misses_the_band_edges_eV": 1.86}}, {"height_ang": 4.09, "segregation_energy_eV": {"r2SCAN": 0.068}, "r2SCAN": {"without_the_guest": {"stacking": "hexagonal", "neighbours_ang": "3 C at 1.884, 1 C at 1.893"}, "neighbours_ang": "3 C at 1.673, 1 C at 1.715", "move_off_the_site_ang": 0.01, "bader_charge_e": -0.6, "gap_on_a_mesh_that_misses_the_band_edges_eV": 1.78}}, {"height_ang": -13.54, "role": "the reference", "stands_at_eV": 0.0, "r2SCAN": {"without_the_guest": {"stacking": "cubic", "neighbours_ang": "3 C at 1.882, 1 C at 1.888"}, "neighbours_ang": "4 C at 1.679", "move_off_the_site_ang": 0.01, "bader_charge_e": -0.6, "gap_on_a_mesh_that_misses_the_band_edges_eV": 1.88}}, {"height_ang": 14.16, "segregation_energy_eV": {"r2SCAN": 0.072}, "r2SCAN": {"without_the_guest": {"stacking": "hexagonal", "neighbours_ang": "3 C at 1.885, 1 C at 1.894"}, "neighbours_ang": "3 C at 1.682, 1 C at 1.715", "move_off_the_site_ang": 0.01, "bader_charge_e": -0.6, "gap_on_a_mesh_that_misses_the_band_edges_eV": 1.91}}], "clean_fault_r2SCAN": {"energy_mJ_per_m2": 15.1, "expansion_along_the_normal_ang": 0.001, "volume_for_each_site_ang3": 10.32}, "perfect_crystal_r2SCAN": {"space_group": "P6_3mc (186)", "unstrained_cell_to_which_the_indices_refer": {"a_ang": 3.076, "b_ang": 3.076, "c_ang": 10.071, "alpha": 90.0, "beta": 90.0, "gamma": 120.0}, "bulk_modulus_at_fixed_shape_and_sites_GPa": 228, "unstrained_gap_on_its_own_denser_mesh_eV": 2.61}, "structures_r2SCAN": {"about": "The atoms are those nearest the guest, in Å from it, with z along the fault's normal.", "cell_ang": [[9.228, -5.328, 0.0], [0.0, 10.655, 0.0], [-1.538, -0.888, 30.214]], "at_a_height_of_-0.95_ang": ["N 0.000 0.000 0.000", "C 0.000 0.000 1.683", "C -1.377 -0.795 -0.564", "C 1.379 -0.795 -0.564", "C 0.000 1.592 -0.565", "Si -1.543 0.891 2.467", "Si 0.000 -1.781 2.468", "Si 1.543 0.891 2.467", "Si -1.495 -2.651 0.016", "Si 1.496 -2.650 0.016", "Si -3.043 0.031 0.016", "Si 1.549 2.621 0.016", "Si 3.044 0.031 0.016", "Si -1.548 2.621 0.016", "Si -1.496 -0.864 -2.508", "Si 0.001 1.729 -2.508", "Si 1.498 -0.864 -2.508"], "at_the_reference": ["N 0.000 0.000 0.000", "C -1.369 -0.791 -0.563", "C 0.001 1.582 -0.563", "C 1.370 -0.791 -0.563", "C 0.000 0.000 1.682", "Si -1.494 -2.650 0.015", "Si 1.494 -2.650 0.015", "Si -3.042 0.031 0.015", "Si -1.548 2.619 0.015", "Si 1.543 0.891 2.467", "Si 1.549 2.619 0.015", "Si 3.043 0.031 0.015", "Si 0.000 -1.781 2.467", "Si -1.543 0.891 2.467", "Si -1.501 -0.867 -2.513", "Si 0.001 1.734 -2.513", "Si 1.502 -0.867 -2.513", "C 0.000 0.000 -3.175"]}, "run_times": ["r²SCAN relaxation of the perfect crystal, in VASP (8 atoms): 614 s on 16 vCPUs (AMD EPYC).", "r²SCAN relaxation of a fault, with single points of it and of the perfect crystal, in VASP, 2 runs (24 to 40 atoms): 473 to 1,213 s each on 32 vCPUs (AMD EPYC).", "a search of a guest's sites and forms on the learned potential PET-MAD (288 atoms): 189 s on 16 vCPUs (AMD EPYC).", "r²SCAN runs of the wide cell without a guest, in VASP, 2 runs (288 atoms): 952 to 6,084 s each on 32 vCPUs (AMD EPYC).", "r²SCAN relaxation and single point of a guest at one site, in VASP, 6 runs (288 atoms): 4,320 to 6,361 s each on 32 vCPUs (AMD EPYC).", "HSE06 single points on r²SCAN's structures, in VASP, 4 runs (288 atoms): 2,214 to 3,256 s each on 32 vCPUs (AMD EPYC, Intel Xeon).", "PBEsol search for the perfect crystal's volume, in VASP (8 atoms): 41 s on 16 vCPUs (AMD EPYC).", "PBEsol single points on r²SCAN's structures, in VASP, 4 runs (288 atoms): 390 to 592 s each on 32 vCPUs (AMD EPYC, Intel Xeon)."]}